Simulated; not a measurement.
{"series": "Wet etching by F⁻, with 3 further water molecules: M(OH)₂–M′ in a ten-atom cage, as on a (100) face", "what_changes": "the elements", "about": "These values are gathered from the members' own records, and the series may have further members that aren't given here. A pair of members is compared in the methods that have both. The methods disagree on it if two put it in opposite orders, each by more than any stated margin, and it's otherwise too close to tell if one is within that margin. Signs are counted likewise. A percentage is null where the mean size is within the margin. Agreement between methods doesn't show that they're right.", "quantities": [{"quantity": "the free-energy barrier at 25 °C, in kJ/mol, as the largest rise from the separate reactants, their complex or an intermediate", "methods_and_checks": ["Each cluster is a free molecule, whose name gives the bond that breaks after a dash, or as atoms 1 and 2 of its SMILES, and one step's rate isn't a film's etch rate. The functionals' values are def2-TZVPD single points by PySCF 2.15.1, in SMD water unless another continuum is named, on B3LYP-D4's structures, which a learned potential proposed, and with B3LYP-D4's vibrations. Any CCSD(T) is Psi4 1.11's DLPNO, with MP2's correction to the basis limit and ωB97M-V's solvation. The separate reactants are the cluster alone, and the etchant with its waters, each at 1 mol/L but for water, which is pure. Every method's barrier is along the path whose top is the lowest found by ωB97M-V, though it may start from a minimum beside that path, and every method's highest free energy is on that same path, which needn't be the lowest by the other methods. These calculations missed their check against measurements. ωB97M-V's barriers are 13 kJ/mol (17%) off on average for molecules in water, and order 49 of 53 clearly different pairs rightly, but its differences are about as far off as the measured ones are large. Against films' etch rates it's 27 kJ/mol (30%) off for Si, Ge and their compounds, and 44 (54%) too low for metals' oxides. It orders only 24 of 35 clear pairs of films rightly, and wrongly makes nitride faster than silica in dilute HF, and Ge slower than Si in H₂O₂."], "members": [{"member": "Si(OH)₂–Si on an edge of a ten-atom cage cut from silicon and capped with H, as on a (100) face", "note": "Associative.", "ωB97M-V": 33.2, "PBE0-D3(BJ)": 41.2, "r²SCAN-D4": 31.8, "LC-ωPBE-D3(BJ)": 53.5, "ωB97M-V in C-PCM": 32.6}, {"member": "Si(OH)₂–Ge on an edge of a ten-atom cage cut from silicon and capped with H, as on a (100) face, with Si elsewhere", "note": "Associative.", "ωB97M-V": 34.1, "PBE0-D3(BJ)": 41.9, "r²SCAN-D4": 29.1, "LC-ωPBE-D3(BJ)": 48.7, "ωB97M-V in C-PCM": 28.1}, {"member": "Ge(OH)₂–Si on an edge of a ten-atom cage cut from silicon and capped with H, as on a (100) face, with Si elsewhere", "note": "Associative.", "ωB97M-V": 117.4, "PBE0-D3(BJ)": 115.9, "r²SCAN-D4": 96.7, "LC-ωPBE-D3(BJ)": 136.7, "ωB97M-V in C-PCM": 106.4}, {"member": "Ge(OH)₂–Ge on an edge of a ten-atom cage cut from germanium and capped with H, as on a (100) face", "note": "Associative.", "ωB97M-V": 122.5, "PBE0-D3(BJ)": 117.9, "r²SCAN-D4": 99.2, "LC-ωPBE-D3(BJ)": 137.9, "ωB97M-V in C-PCM": 105.1}], "agreement": {"margin": 4.0, "all methods": {"on_each_member's_sign": {"agree": 4, "disagree": 0}, "on_each_pair's_order": {"agree": 4, "disagree": 0, "too_close_to_tell": 2}}, "PBE0-D3(BJ) against ωB97M-V": {"on_each_member's_sign": {"agree": 4, "disagree": 0}, "on_each_pair's_order": {"agree": 4, "disagree": 0, "too_close_to_tell": 2}, "mean_difference": 2.43, "mean_absolute_difference_as_percent_of_the_mean_size": 7.1, "mean_absolute_difference_in_changes_between_members_as_percent_of_their_mean_size": 13.4}, "r²SCAN-D4 against ωB97M-V": {"on_each_member's_sign": {"agree": 4, "disagree": 0}, "on_each_pair's_order": {"agree": 4, "disagree": 0, "too_close_to_tell": 2}, "mean_difference": -12.6, "mean_absolute_difference_as_percent_of_the_mean_size": 16.4, "mean_absolute_difference_in_changes_between_members_as_percent_of_their_mean_size": 23.2}, "LC-ωPBE-D3(BJ) against ωB97M-V": {"on_each_member's_sign": {"agree": 4, "disagree": 0}, "on_each_pair's_order": {"agree": 4, "disagree": 0, "too_close_to_tell": 2}, "mean_difference": 17.4, "mean_absolute_difference_as_percent_of_the_mean_size": 22.7, "mean_absolute_difference_in_changes_between_members_as_percent_of_their_mean_size": 6.0}, "ωB97M-V in C-PCM against ωB97M-V": {"on_each_member's_sign": {"agree": 4, "disagree": 0}, "on_each_pair's_order": {"agree": 4, "disagree": 0, "too_close_to_tell": 2}, "mean_difference": -8.75, "mean_absolute_difference_as_percent_of_the_mean_size": 11.4, "mean_absolute_difference_in_changes_between_members_as_percent_of_their_mean_size": 15.8}}}, {"quantity": "the path's highest free energy above the separate reactants at 25 °C, in kJ/mol", "methods_and_checks": ["Each cluster is a free molecule, whose name gives the bond that breaks after a dash, or as atoms 1 and 2 of its SMILES, and one step's rate isn't a film's etch rate. The functionals' values are def2-TZVPD single points by PySCF 2.15.1, in SMD water unless another continuum is named, on B3LYP-D4's structures, which a learned potential proposed, and with B3LYP-D4's vibrations. Any CCSD(T) is Psi4 1.11's DLPNO, with MP2's correction to the basis limit and ωB97M-V's solvation. The separate reactants are the cluster alone, and the etchant with its waters, each at 1 mol/L but for water, which is pure. Every method's barrier is along the path whose top is the lowest found by ωB97M-V, though it may start from a minimum beside that path, and every method's highest free energy is on that same path, which needn't be the lowest by the other methods. These calculations missed their check against measurements. ωB97M-V's barriers are 13 kJ/mol (17%) off on average for molecules in water, and order 49 of 53 clearly different pairs rightly, but its differences are about as far off as the measured ones are large. Against films' etch rates it's 27 kJ/mol (30%) off for Si, Ge and their compounds, and 44 (54%) too low for metals' oxides. It orders only 24 of 35 clear pairs of films rightly, and wrongly makes nitride faster than silica in dilute HF, and Ge slower than Si in H₂O₂."], "members": [{"member": "Si(OH)₂–Si on an edge of a ten-atom cage cut from silicon and capped with H, as on a (100) face", "ωB97M-V": 33.2, "PBE0-D3(BJ)": 41.2, "r²SCAN-D4": 31.8, "LC-ωPBE-D3(BJ)": 53.5, "ωB97M-V in C-PCM": 32.6}, {"member": "Si(OH)₂–Ge on an edge of a ten-atom cage cut from silicon and capped with H, as on a (100) face, with Si elsewhere", "ωB97M-V": 34.1, "PBE0-D3(BJ)": 41.9, "r²SCAN-D4": 29.1, "LC-ωPBE-D3(BJ)": 48.7, "ωB97M-V in C-PCM": 28.1}, {"member": "Ge(OH)₂–Si on an edge of a ten-atom cage cut from silicon and capped with H, as on a (100) face, with Si elsewhere", "ωB97M-V": 117.4, "PBE0-D3(BJ)": 115.9, "r²SCAN-D4": 96.7, "LC-ωPBE-D3(BJ)": 136.7, "ωB97M-V in C-PCM": 106.4}, {"member": "Ge(OH)₂–Ge on an edge of a ten-atom cage cut from germanium and capped with H, as on a (100) face", "ωB97M-V": 122.5, "PBE0-D3(BJ)": 117.9, "r²SCAN-D4": 99.2, "LC-ωPBE-D3(BJ)": 137.9, "ωB97M-V in C-PCM": 105.1}], "agreement": {"margin": 4.0, "all methods": {"on_each_member's_sign": {"agree": 4, "disagree": 0}, "on_each_pair's_order": {"agree": 4, "disagree": 0, "too_close_to_tell": 2}}, "PBE0-D3(BJ) against ωB97M-V": {"on_each_member's_sign": {"agree": 4, "disagree": 0}, "on_each_pair's_order": {"agree": 4, "disagree": 0, "too_close_to_tell": 2}, "mean_difference": 2.43, "mean_absolute_difference_as_percent_of_the_mean_size": 7.1, "mean_absolute_difference_in_changes_between_members_as_percent_of_their_mean_size": 13.4}, "r²SCAN-D4 against ωB97M-V": {"on_each_member's_sign": {"agree": 4, "disagree": 0}, "on_each_pair's_order": {"agree": 4, "disagree": 0, "too_close_to_tell": 2}, "mean_difference": -12.6, "mean_absolute_difference_as_percent_of_the_mean_size": 16.4, "mean_absolute_difference_in_changes_between_members_as_percent_of_their_mean_size": 23.2}, "LC-ωPBE-D3(BJ) against ωB97M-V": {"on_each_member's_sign": {"agree": 4, "disagree": 0}, "on_each_pair's_order": {"agree": 4, "disagree": 0, "too_close_to_tell": 2}, "mean_difference": 17.4, "mean_absolute_difference_as_percent_of_the_mean_size": 22.7, "mean_absolute_difference_in_changes_between_members_as_percent_of_their_mean_size": 6.0}, "ωB97M-V in C-PCM against ωB97M-V": {"on_each_member's_sign": {"agree": 4, "disagree": 0}, "on_each_pair's_order": {"agree": 4, "disagree": 0, "too_close_to_tell": 2}, "mean_difference": -8.75, "mean_absolute_difference_as_percent_of_the_mean_size": 11.4, "mean_absolute_difference_in_changes_between_members_as_percent_of_their_mean_size": 15.8}}}]}